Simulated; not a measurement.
{"material": "Immm K₂PtS₂(011) on Fm-3m SrF₂(111)", "family": "junctions of semiconductors and insulators", "design": {"substrate": "SrF2", "film": "K2PtS2", "fit": 1}, "method": "One abrupt interface between two stoichiometric slabs in vacuum, at 0 K, with the film strained to the substrate. Indices are on the axes of each space group's standard setting. Each crystal was relaxed beforehand in r²SCAN+rVV10 in VASP. The learned potential PET-MAD ranked its faces and endings, and with D3 chose the arrangement, and but for magnetic metals and some other magnets set the film's thinning and inner displacements and each slab's far face, which DFT holds as they are. r²SCAN+rVV10 in our DFT code (PAW, 480 eV, dipole correction) relaxed up to 6 Å on each side of the interface, and the same atoms of each slab alone, for up to three pairs of endings. The values are those of the pair with the highest work of separation less the cost of its two cuts, which is the potential's less what the bare slabs gain in DFT. Band edges are those of the unstrained bulk crystals in HSE06, plus any spin–orbit shift from r²SCAN in VASP, lined up by the atoms' potentials in each slab's middle, and followed to the interface along any field there.", "check_against_measurements": {"summary": "The valence offsets were compared with published measurements on 103 pairs, whatever face was measured, and the conduction offsets on 40, many of them derived from measured gaps. They were 0.91 and 0.93 eV off (root mean square). Half of the valence offsets were within 0.38 eV, but 19 missed by over 1 eV, and the worst by 3.9 eV. Sorted afterwards, those with a face that is said to be made neutral by a partly filled plane, or with a warning of a field, did no better than predicting no change, and those with a gap of over 6 eV were about 1.2 eV off. The work and the dipole are unchecked. About a fifth of the library was added after this comparison: most of its magnets, ordered alloys and semimetals, every crystal of over 24 atoms, and those with Pr, Nd or a noble gas.", "properties": {"valence offset": {"bar": "missed, with a mean error in a change of 0.92 eV, against a bar of 0.35 and 1.76 for predicting no change", "least_change_taken_as_resolved": "0.95 eV"}, "conduction offset": {"bar": "missed, with a mean error in a change of 0.70 eV, against a bar of 0.35 and 1.42 for predicting no change", "least_change_taken_as_resolved": "0.95 eV"}}}, "known_limit": "Our DFT code often warns that a k-mesh, which is shifted off Γ, lacks the crystal's symmetry. For 107 bulk crystals with that warning, the HSE06 gaps were within 0.1 eV of VASP's. Its effect on the slabs is untested.", "warnings": ["Nothing tests how far the two crystals would react in time, or whether this interface could be grown. Other faces, endings or oxygen contents can give very different values."], "substrate": {"formula": "SrF2", "space_group": "Fm-3m", "lattice_lengths_A": [5.774, 5.774, 5.774], "face": "(111)", "cells_in_the_ending": 1, "outer_planes_before_relaxing": "F, Sr at 0.8 Å, F at 1.7 Å", "on_the_relaxed_bare_face": "each element's outermost atom lies at a depth of 0.0 Å for F and 0.8 Å for Sr", "hse06_gap_eV": 9.07, "r2scan_rvv10_gap_without_spin_orbit_coupling_eV": 7.5, "spin_orbit_coupling_included": true, "bare_ionisation_energy_eV": 9.41, "bare_electron_affinity_eV": 0.33}, "film": {"formula": "K2PtS2", "space_group": "Immm", "lattice_lengths_A": [3.61, 7.057, 9.307], "face": "(011)", "cells_in_the_ending": 1, "outer_planes_before_relaxing": "K, S at 0.5 Å, Pt at 1.7 Å, S at 3.0 Å", "on_the_relaxed_bare_face": "each element's outermost atom lies at a depth of 0.0 Å for K, 0.3 Å for S and 1.6 Å for Pt", "note": "The lattice lengths are the unstrained crystal's, and the bare levels the strained film's.", "hse06_gap_eV": 2.4, "r2scan_rvv10_gap_without_spin_orbit_coupling_eV": 1.49, "spin_orbit_coupling_included": true, "bare_ionisation_energy_eV": 3.7, "bare_electron_affinity_eV": 1.29}, "fit": "4 cells of K₂PtS₂(011) on 6 of SrF₂(111), with [3-11] along [10-1], in 86.6 Å² and 188 atoms; the film is strained by +2.7% and +0.0% in the plane and −0.8% along its normal", "values": {"valence_offset_eV": 5.22, "conduction_offset_eV": -1.44, "work_of_separation_J_per_m2": 0.41, "shortest_distance_across_A": 2.54, "interface_dipole_eV": -0.49, "alignment": "straddling (type I), with the lower conduction edge in K₂PtS₂ and the higher valence edge in K₂PtS₂"}, "standard_errors": {}, "definitions": {"valence_offset_eV": "The film's valence edge less the substrate's.", "conduction_offset_eV": "The film's conduction edge less the substrate's.", "work_of_separation_J_per_m2": "The energy to part the interface into two relaxed slabs, with the film still strained.", "shortest_distance_across_A": "The shortest distance between an atom of the substrate and one of the film.", "interface_dipole_eV": "How far joining raises the film's levels against the substrate's, from where a common vacuum level puts them."}, "search": ["the learned potential PET-MAD, with D3's dispersion, relaxed 32 placings, and has a work of separation of 0.48 J/m² for this one", "SrF₂ ends, before relaxing and in one cell of its face, in F, Sr at 0.8 Å, F at 1.7 Å", "K₂PtS₂ ends, before relaxing and in one cell of its face, in K, S at 0.5 Å, Pt at 1.7 Å, S at 3.0 Å"], "other_endings": [], "bonding": "shortest distance across 2.54 Å (K–F, the film's atom first); contacts within 1.17 times their covalent radii and 0.7 Å of both atoms' shortest: K–F 4.6 per nm² at 2.54–2.82 Å, S–Sr 3.5 per nm² at 3.25–3.43 Å", "structure": {"cell_A": [[-8.165, 0.0, 0.0], [2.041, -10.607, 0.0], [0.0, 0.0, 53.76]], "symbols": "F Sr F F Sr F F Sr F F Sr F F Sr F F Sr F F Sr F F Sr F F Sr F F Sr F F Sr F F Sr F F Sr F F Sr F F Sr F F Sr F F Sr F F Sr F F Sr F F Sr F F Sr F F Sr F F Sr F F Sr F F Sr F F Sr F F Sr F F Sr F F Sr F F Sr F F Sr F F Sr F F Sr F F Sr F F Sr F F Sr F K S Pt S K K S Pt S K K S Pt S K K S Pt S K K S Pt S K K S Pt S K K S Pt S K K S Pt S K K S Pt S K K S Pt S K K S Pt S K K S Pt S K K S Pt S K K S Pt S K K S Pt S K K S Pt S K", "substrate_atoms": 108, "positions_from_the_learned_potential_A": [[-4.08, -7.07, 6.68], [-2.04, -5.89, 7.49], [-4.08, -4.71, 8.33], [-2.04, -5.89, 9.97], [-4.08, -4.71, 10.81], [-4.08, -7.07, 11.65], [-4.08, -4.71, 13.31], [-4.08, -7.07, 14.15], [-2.04, -5.89, 14.98], [-4.08, -7.07, 16.65], [-2.04, -5.89, 17.48], [-4.08, -4.71, 18.31], [-2.04, -5.89, 19.98], [-4.08, -4.73, 20.82], [-4.07, -7.06, 21.72], [-4.04, -4.71, 23.4], [-4.11, -7.09, 24.27], [-1.95, -5.82, 25.03], [-6.12, -3.53, 6.68], [-4.08, -2.36, 7.49], [-6.12, -1.18, 8.33], [-4.08, -2.36, 9.97], [-6.13, -1.18, 10.81], [-6.12, -3.54, 11.65], [-6.12, -1.18, 13.31], [-6.12, -3.54, 14.15], [-4.08, -2.36, 14.98], [-6.12, -3.54, 16.65], [-4.08, -2.36, 17.48], [-6.12, -1.18, 18.31], [-4.08, -2.36, 19.98], [-6.1, -1.19, 20.81], [-6.11, -3.55, 21.68], [-6.04, -1.17, 23.33], [-6.15, -3.61, 24.15], [-4.19, -2.35, 25.17], [0.0, -7.07, 6.68], [-6.12, -5.89, 7.49], [0.0, -4.71, 8.33], [-6.12, -5.89, 9.97], [-0.0, -4.71, 10.81], [0.0, -7.07, 11.65], [0.0, -4.71, 13.31], [0.0, -7.07, 14.15], [-6.12, -5.89, 14.98], [0.0, -7.07, 16.65], [-6.12, -5.89, 17.48], [0.0, -4.71, 18.31], [-6.12, -5.89, 19.98], [-0.0, -4.69, 20.76], [-0.01, -7.09, 21.59], [-0.03, -4.72, 23.24], [0.01, -7.07, 23.95], [-6.21, -5.99, 24.83], [-2.04, -3.53, 6.68], [0.0, -2.36, 7.49], [-2.04, -1.18, 8.33], [0.0, -2.36, 9.97], [-2.04, -1.18, 10.81], [-2.04, -3.54, 11.65], [-2.04, -1.18, 13.31], [-2.04, -3.54, 14.15], [-0.0, -2.36, 14.98], [-2.04, -3.54, 16.65], [0.0, -2.36, 17.48], [-2.04, -1.18, 18.31], [0.0, -2.36, 19.98], [-2.07, -1.17, 20.77], [-2.05, -3.52, 21.66], [-2.13, -1.17, 23.32], [-1.99, -3.49, 24.09], [0.07, -2.33, 24.8], [-2.04, -10.61, 6.68], [0.0, -9.43, 7.49], [-2.04, -8.25, 8.33], [0.0, -9.43, 9.97], [-2.04, -8.25, 10.81], [-4.08, 0.0, 11.65], [-2.04, -8.25, 13.31], [-4.08, 0.0, 14.15], [-0.0, -9.43, 14.98], [-4.08, 0.0, 16.65], [0.0, -9.43, 17.48], [-2.04, -8.25, 18.31], [0.0, -9.43, 19.98], [-2.07, -8.26, 20.8], [-2.04, -10.58, 21.71], [-2.1, -8.26, 23.39], [-2.02, -10.56, 24.26], [0.15, -9.34, 24.92], [-6.12, -10.61, 6.68], [-4.08, -9.43, 7.49], [-6.12, -8.25, 8.33], [-4.08, -9.43, 9.97], [-6.13, -8.25, 10.81], [0.0, 0.0, 11.65], [-6.12, -8.25, 13.31], [0.0, 0.0, 14.15], [-4.08, -9.43, 14.98], [0.0, 0.0, 16.65], [-4.08, -9.43, 17.48], [-6.12, -8.25, 18.31], [-4.08, -9.43, 19.98], [-6.1, -8.24, 20.77], [-0.0, -0.03, 21.59], [-6.08, -8.28, 23.24], [-0.02, -0.05, 23.97], [-4.3, -9.59, 25.15], [-1.28, -9.12, 47.08], [-0.67, -6.04, 46.71], [1.25, -6.75, 45.49], [0.64, -4.78, 44.28], [-1.73, -6.96, 43.74], [-6.43, -6.27, 41.65], [-0.63, -8.46, 41.14], [-1.24, -6.5, 39.94], [0.7, -7.19, 38.73], [-1.66, -9.39, 38.22], [-0.71, -6.02, 36.08], [-3.08, -8.21, 35.56], [-1.14, -8.9, 34.36], [-1.74, -6.94, 33.15], [-6.66, -6.48, 32.64], [-0.64, -8.46, 30.52], [0.07, -5.29, 30.05], [-3.65, -8.69, 28.82], [-1.75, -9.42, 27.58], [-1.14, -6.31, 27.36], [-3.83, -6.47, 47.08], [-3.22, -3.39, 46.71], [-1.31, -4.1, 45.49], [-1.91, -2.13, 44.28], [-4.28, -4.31, 43.74], [-0.82, -3.62, 41.65], [-3.19, -5.81, 41.14], [-3.79, -3.85, 39.94], [-1.85, -4.54, 38.73], [-4.22, -6.74, 38.22], [-3.27, -3.37, 36.08], [-5.63, -5.56, 35.56], [-3.69, -6.25, 34.36], [-4.3, -4.29, 33.15], [-1.05, -3.83, 32.64], [-3.21, -5.8, 30.55], [-2.49, -2.67, 30.06], [-6.19, -6.02, 28.81], [-4.27, -6.74, 27.6], [-3.7, -3.66, 27.33], [-6.38, -3.82, 47.08], [-5.78, -0.74, 46.71], [-3.86, -1.45, 45.49], [-2.42, -10.09, 44.28], [-6.83, -1.66, 43.74], [-3.37, -0.97, 41.65], [-5.74, -3.16, 41.14], [-6.35, -1.2, 39.94], [-4.4, -1.89, 38.73], [-6.77, -4.08, 38.22], [-5.82, -0.71, 36.08], [-0.02, -2.9, 35.56], [-6.24, -3.6, 34.36], [-6.85, -1.64, 33.15], [-3.6, -1.18, 32.64], [-5.75, -3.12, 30.52], [-5.09, -0.03, 30.03], [-0.58, -3.35, 28.81], [-6.84, -4.08, 27.57], [-6.21, -1.0, 27.06], [-0.77, -1.17, 47.08], [-6.29, -8.69, 46.71], [-4.37, -9.4, 45.49], [-4.97, -7.43, 44.28], [0.82, -9.62, 43.74], [-3.88, -8.92, 41.65], [-0.12, -0.5, 41.14], [1.31, -9.15, 39.94], [-4.91, -9.85, 38.73], [-1.15, -1.43, 38.22], [-6.33, -8.67, 36.08], [-2.57, -0.25, 35.56], [-0.63, -0.95, 34.36], [0.81, -9.59, 33.15], [-4.11, -9.13, 32.64], [-0.13, -0.48, 30.5], [-5.58, -7.96, 30.04], [-3.15, -0.72, 28.83], [-1.25, -1.43, 27.59], [1.51, -8.93, 27.13]], "relaxed_positions_A": [[-4.08, -7.07, 6.68], [-2.04, -5.89, 7.49], [-4.08, -4.71, 8.33], [-2.04, -5.89, 9.97], [-4.08, -4.71, 10.81], [-4.08, -7.07, 11.65], [-4.08, -4.71, 13.31], [-4.08, -7.07, 14.15], [-2.04, -5.89, 14.98], [-4.08, -7.07, 16.65], [-2.04, -5.89, 17.48], [-4.08, -4.71, 18.31], [-2.04, -5.89, 19.98], [-4.08, -4.73, 20.85], [-4.07, -7.06, 21.69], [-4.03, -4.72, 23.38], [-4.1, -7.11, 24.3], [-1.95, -5.84, 25.0], [-6.12, -3.53, 6.68], [-4.08, -2.36, 7.49], [-6.12, -1.18, 8.33], [-4.08, -2.36, 9.97], [-6.13, -1.18, 10.81], [-6.12, -3.54, 11.65], [-6.12, -1.18, 13.31], [-6.12, -3.54, 14.15], [-4.08, -2.36, 14.98], [-6.12, -3.54, 16.65], [-4.08, -2.36, 17.48], [-6.12, -1.18, 18.31], [-4.08, -2.36, 19.98], [-6.09, -1.19, 20.83], [-6.11, -3.55, 21.67], [-6.02, -1.17, 23.31], [-6.14, -3.62, 24.17], [-4.17, -2.37, 25.13], [0.0, -7.07, 6.68], [-6.12, -5.89, 7.49], [0.0, -4.71, 8.33], [-6.12, -5.89, 9.97], [-0.0, -4.71, 10.81], [0.0, -7.07, 11.65], [0.0, -4.71, 13.31], [0.0, -7.07, 14.15], [-6.12, -5.89, 14.98], [0.0, -7.07, 16.65], [-6.12, -5.89, 17.48], [0.0, -4.71, 18.31], [-6.12, -5.89, 19.98], [-0.0, -4.7, 20.78], [-0.01, -7.09, 21.58], [-0.04, -4.72, 23.23], [0.01, -7.07, 23.96], [-6.19, -5.99, 24.76], [-2.04, -3.53, 6.68], [0.0, -2.36, 7.49], [-2.04, -1.18, 8.33], [0.0, -2.36, 9.97], [-2.04, -1.18, 10.81], [-2.04, -3.54, 11.65], [-2.04, -1.18, 13.31], [-2.04, -3.54, 14.15], [0.0, -2.36, 14.98], [-2.04, -3.54, 16.65], [0.0, -2.36, 17.48], [-2.04, -1.18, 18.31], [0.0, -2.36, 19.98], [-2.07, -1.17, 20.8], [-2.05, -3.51, 21.66], [-2.13, -1.17, 23.31], [-1.99, -3.48, 24.13], [0.08, -2.34, 24.72], [-2.04, -10.61, 6.68], [0.0, -9.43, 7.49], [-2.04, -8.25, 8.33], [0.0, -9.43, 9.97], [-2.04, -8.25, 10.81], [-4.08, 0.0, 11.65], [-2.04, -8.25, 13.31], [-4.08, 0.0, 14.15], [0.0, -9.43, 14.98], [-4.08, 0.0, 16.65], [0.0, -9.43, 17.48], [-2.04, -8.25, 18.31], [0.0, -9.43, 19.98], [-2.07, -8.26, 20.82], [-2.03, -10.58, 21.69], [-2.09, -8.27, 23.37], [-2.01, -10.56, 24.31], [0.16, -9.34, 24.89], [-6.12, -10.61, 6.68], [-4.08, -9.43, 7.49], [-6.12, -8.25, 8.33], [-4.08, -9.43, 9.97], [-6.13, -8.25, 10.81], [0.0, 0.0, 11.65], [-6.12, -8.25, 13.31], [0.0, 0.0, 14.15], [-4.08, -9.43, 14.98], [0.0, 0.0, 16.65], [-4.08, -9.43, 17.48], [-6.12, -8.25, 18.31], [-4.08, -9.43, 19.98], [-6.1, -8.25, 20.79], [-0.0, -0.03, 21.58], [-6.07, -8.29, 23.23], [-0.02, -0.05, 23.98], [-4.28, -9.59, 25.11], [-1.31, -9.11, 47.06], [-0.7, -6.03, 46.69], [1.22, -6.74, 45.47], [0.61, -4.77, 44.26], [-1.76, -6.96, 43.72], [-6.46, -6.26, 41.63], [-0.66, -8.45, 41.12], [-1.27, -6.49, 39.92], [0.67, -7.18, 38.71], [-1.69, -9.38, 38.2], [-0.74, -6.01, 36.06], [-3.11, -8.2, 35.54], [-1.17, -8.89, 34.34], [-1.77, -6.93, 33.13], [-6.69, -6.47, 32.62], [-0.68, -8.45, 30.51], [0.06, -5.26, 30.01], [-3.66, -8.66, 28.77], [-1.78, -9.39, 27.51], [-1.18, -6.29, 27.38], [-3.86, -6.46, 47.06], [-3.25, -3.38, 46.69], [-1.33, -4.09, 45.47], [-1.94, -2.12, 44.26], [-4.31, -4.3, 43.72], [-0.85, -3.61, 41.63], [-3.21, -5.8, 41.12], [-3.82, -3.84, 39.92], [-1.88, -4.53, 38.71], [-4.24, -6.73, 38.2], [-3.29, -3.36, 36.06], [-5.66, -5.55, 35.54], [-3.72, -6.24, 34.34], [-4.32, -4.28, 33.13], [-1.08, -3.82, 32.62], [-3.24, -5.79, 30.54], [-2.49, -2.63, 30.01], [-6.21, -5.99, 28.75], [-4.3, -6.73, 27.53], [-3.73, -3.64, 27.34], [-6.41, -3.81, 47.06], [-5.8, -0.73, 46.69], [-3.88, -1.44, 45.47], [-2.45, -10.08, 44.26], [-6.86, -1.65, 43.72], [-3.4, -0.96, 41.63], [-5.77, -3.15, 41.12], [-6.37, -1.19, 39.92], [-4.43, -1.88, 38.71], [-6.8, -4.07, 38.2], [-5.85, -0.7, 36.06], [-0.05, -2.89, 35.54], [-6.27, -3.59, 34.34], [-6.88, -1.63, 33.13], [-3.63, -1.17, 32.62], [-5.78, -3.11, 30.51], [-5.09, -0.01, 29.98], [-0.59, -3.32, 28.74], [-6.87, -4.07, 27.49], [-6.23, -0.98, 27.1], [-0.8, -1.16, 47.06], [-6.32, -8.68, 46.69], [-4.4, -9.39, 45.47], [-5.0, -7.42, 44.26], [0.8, -9.61, 43.72], [-3.91, -8.91, 41.63], [-0.15, -0.49, 41.12], [1.28, -9.14, 39.92], [-4.94, -9.84, 38.71], [-1.18, -1.42, 38.2], [-6.36, -8.66, 36.06], [-2.6, -0.24, 35.54], [-0.66, -0.94, 34.34], [0.78, -9.58, 33.13], [-4.14, -9.12, 32.62], [-0.16, -0.47, 30.49], [-5.59, -7.94, 29.99], [-3.15, -0.69, 28.76], [-1.28, -1.42, 27.48], [1.47, -8.92, 27.16]], "largest_force_eV_per_A": 0.024}, "run_times": ["structure search with the learned potential PET-MAD and D3 (188 atoms): 289 s on 16 vCPUs (AMD EPYC).", "r²SCAN+rVV10 potentials and edges of a bulk crystal in our DFT code, 2 runs (3 to 5 atoms): 8 to 10 s each on 16 vCPUs (Intel Xeon).", "HSE06 band edges of a bulk crystal in our DFT code, 2 runs (3 to 5 atoms): 9 to 16 s each on 16 vCPUs (Intel Xeon).", "r²SCAN+rVV10 relaxation of a slab in our DFT code, 3 runs (80 to 188 atoms): 58 to 642 s each on 16 vCPUs (AMD EPYC, Intel Xeon).", "r²SCAN+rVV10 single point of a slab in our DFT code, 3 runs (80 to 188 atoms): 41 to 289 s each on 16 vCPUs (AMD EPYC)."]}